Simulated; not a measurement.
{"property": "energy of slip along a plane", "host": "AlAs", "host_structure": "zinc-blende", "slip": "slip by 1/2[1 1 0] on (0 0 1)", "series": ["The slip by 1/2[1 1 0] on (0 0 1) in zinc-blende crystals", "Slip in zinc-blende AlAs"], "definition": "It's the generalised stacking-fault energy: the excess over the perfect crystal, for each unit of area, as the crystal above a plane slips on that below. Its highest value is the unstable fault energy, and isn't a dislocation's Peierls barrier. On the straight path the atoms and the cell relax only along the normal. Its second half mirrors its first. No atom relaxes along the vector, and the plane keeps its smallest cell, so a lower route may exist. Where the plane has unlike gaps between its layers of atoms, the curve is for one of them, which the structure shows.", "method": "r²SCAN, with plane waves and PAW, in a leaning periodic cell of 16 atoms with no vacuum, and one slip plane in its 23 Å. The learned potential PET-MAD mapped 165 shifts, up to 1.4 Å to either side of the straight path. It found no route over 4% lower, and r²SCAN's top fell by under 2% when it was shaken and freed sideways. The plane waves faded out smoothly about a cutoff of 390 eV, with Gaussian smearing of 0.05 eV, and energies are taken to zero width. It was relaxed on 7×7×1 (generalised) k-points, and its energy is on 12×12×1. The DFT code's search for lower electronic states ran on each final structure, and included magnetic ones. HSE06, PBEsol and LDA repeated the highest points as single points on r²SCAN's structures, at 300, 300 and 300 eV. The structures were scaled by 0.999 for PBEsol and 0.991 for LDA, which brings the pure host to that functional's own volume. HSE06 took the coarser mesh, and its energies add r²SCAN's change from that to the finer one. There is no spin–orbit coupling, and no vibration or temperature. Neighbours are listed out to 3.00 Å, or to 1.22 times the nearest one's distance if that is more.", "known_errors": "The energy of slip hasn't been checked against measurements. Cells half as long again moved six curves' tops by 0.3% on average. A search on a wider grid, with about four times the points, found no lower unbroken path for any of 20 curves drawn at random.", "geometry_r2SCAN": {"vector_in_the_printed_cells_ang": [0.0, 4.016, 0.0], "its_length_ang": 4.016, "gap_between_the_atomic_planes_ang": 1.42}, "straight_path": {"highest_energy_mJ_per_m2": {"r2SCAN": 2396, "HSE06": 2387, "PBEsol": 1975, "LDA": 2048}, "agreement": "The methods agree on the sign. They span 421, or 19% of their mean size.", "its_share_of_the_vector": 0.5, "steepest_slope_r2SCAN_GPa": 21.25, "curve_r2SCAN": {"share_of_the_vector": [0.071, 0.143, 0.214, 0.286, 0.357, 0.429, 0.5], "energy_mJ_per_m2": [68.5, 278, 636, 1139, 1737, 2224, 2396], "restoring_stress_GPa": [4.8, 9.85, 15.11, 19.7, 21.09, 11.8, 0.0], "expansion_along_the_normal_ang": [0.0, -0.01, -0.01, 0.01, 0.06, 0.18, 0.22], "gap_on_the_mesh_eV": [1.89, 1.7, 1.24, 0.7, 0.1, 0.0, 0.0], "shortest_distance_across_the_plane_ang": ["As–Al 2.47", "As–Al 2.49", "As–Al 2.54", "As–Al 2.62", "As–Al 2.75", "As–Al 2.93", "As–Al 3.12"]}, "at_the_highest_point_r2SCAN": {"on_the_coarser_mesh_mJ_per_m2": 2397, "nearest_inequivalent_atoms": [{"element": "As", "height_ang": -3.62, "neighbours_ang": "2 Al at 2.459, 2 Al at 2.468", "bader_charge_e": -2.08}, {"element": "Al", "height_ang": -2.19, "neighbours_ang": "2 As at 2.468, 2 As at 2.527", "bader_charge_e": 2.03}, {"element": "As", "height_ang": -0.65, "neighbours_ang": "2 Al at 2.527", "bader_charge_e": -1.56}, {"element": "Al", "height_ang": 0.65, "neighbours_ang": "2 As at 2.562, 4 As at 3.123", "bader_charge_e": 1.49}, {"element": "As", "height_ang": 2.24, "neighbours_ang": "2 Al at 2.480, 2 Al at 2.562", "bader_charge_e": -1.95}, {"element": "Al", "height_ang": 3.7, "neighbours_ang": "2 As at 2.457, 2 As at 2.480", "bader_charge_e": 2.07}], "cell_ang": [[4.016, 0.0, 0.0], [0.0, 4.016, 0.0], [0.0, -2.008, 22.933]], "atoms_ang": ["Al 2.008 2.008 0.606", "As 2.008 0.000 2.026", "Al 0.000 0.000 3.446", "As 0.000 2.008 4.865", "Al 2.008 2.008 6.286", "As 2.008 0.000 7.707", "Al 0.000 0.000 9.141", "As 0.000 2.008 10.677", "Al 2.008 0.000 11.977", "As 2.008 2.008 13.568", "Al 0.000 2.008 15.024", "As 0.000 0.000 16.441", "Al 2.008 0.000 17.859", "As 2.008 2.008 19.280", "Al 0.000 2.008 20.700", "As 0.000 0.000 22.120"]}}, "perfect_crystal_r2SCAN": {"space_group": "F-43m (216)", "unstrained_cell_to_which_the_indices_refer": {"a_ang": 5.679, "b_ang": 5.679, "c_ang": 5.679, "alpha": 90.0, "beta": 90.0, "gamma": 90.0}, "bulk_modulus_at_fixed_shape_and_sites_GPa": 76, "unstrained_gap_eV": 1.81, "atoms": [{"element": "Al", "neighbours_ang": "4 As at 2.459", "bader_charge_e": 2.11}, {"element": "As", "neighbours_ang": "4 Al at 2.459", "bader_charge_e": -2.11}]}, "run_times": ["r²SCAN relaxation of the perfect crystal, in the DFT code (2 atoms): 7 s on 8 vCPUs (AMD EPYC).", "a search of paths of slip on the learned potential PET-MAD (10 atoms): 24 s on 16 vCPUs (AMD EPYC).", "r²SCAN single points of the perfect crystal, in the DFT code (16 atoms): 38 s on 8 vCPUs (Intel Xeon).", "r²SCAN relaxations and single points along a slip, in the DFT code, 2 runs (16 atoms): 141 to 1,476 s each on 16 vCPUs (AMD EPYC, Intel Xeon).", "HSE06 single points on r²SCAN's structures, in the DFT code (16 atoms): 87 s on 16 vCPUs (AMD EPYC).", "PBEsol search for the perfect crystal's volume, in the DFT code (2 atoms): 4 s on 8 vCPUs (AMD EPYC).", "PBEsol single points on r²SCAN's structures, in the DFT code (16 atoms): 90 s on 16 vCPUs (Intel Xeon).", "LDA search for the perfect crystal's volume, in the DFT code (2 atoms): 10 s on 8 vCPUs (Intel Xeon).", "LDA single points on r²SCAN's structures, in the DFT code (16 atoms): 52 s on 16 vCPUs (AMD EPYC 9755)."]}